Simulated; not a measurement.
{"material": "P6₃/mmc MoS₂(0001) on R-3c Cr₂O₃(0001)", "family": "junctions of semiconductors and insulators", "design": {"substrate": "Cr2O3", "film": "MoS2", "fit": 1}, "method": "One abrupt interface between two stoichiometric slabs in vacuum, at 0 K, with the film strained to the substrate. Indices are on the axes of each space group's standard setting. Each crystal was relaxed beforehand in r²SCAN+rVV10 in VASP. The learned potential PET-MAD ranked its faces and endings, and with D3 chose the arrangement, and but for magnetic metals and some other magnets set the film's thinning and inner displacements and each slab's far face, which DFT holds as they are. r²SCAN+rVV10 in our DFT code (PAW, 480 eV, dipole correction) relaxed up to 6 Å on each side of the interface, and the same atoms of each slab alone, for up to three pairs of endings. The values are those of the pair with the highest work of separation less the cost of its two cuts, which is the potential's less what the bare slabs gain in DFT. Band edges are those of the unstrained bulk crystals in HSE06, plus any spin–orbit shift from r²SCAN in VASP, lined up by the atoms' potentials in each slab's middle, and followed to the interface along any field there.", "check_against_measurements": {"summary": "The valence offsets were compared with published measurements on 103 pairs, whatever face was measured, and the conduction offsets on 40, many of them derived from measured gaps. They were 0.91 and 0.93 eV off (root mean square). Half of the valence offsets were within 0.38 eV, but 19 missed by over 1 eV, and the worst by 3.9 eV. Sorted afterwards, those with a face that is said to be made neutral by a partly filled plane, or with a warning of a field, did no better than predicting no change, and those with a gap of over 6 eV were about 1.2 eV off. The work and the dipole are unchecked. About a fifth of the library was added after this comparison: most of its magnets, ordered alloys and semimetals, every crystal of over 24 atoms, and those with Pr, Nd or a noble gas.", "properties": {"valence offset": {"bar": "missed, with a mean error in a change of 0.92 eV, against a bar of 0.35 and 1.76 for predicting no change", "least_change_taken_as_resolved": "0.95 eV"}, "conduction offset": {"bar": "missed, with a mean error in a change of 0.70 eV, against a bar of 0.35 and 1.42 for predicting no change", "least_change_taken_as_resolved": "0.95 eV"}}}, "known_limit": "Our DFT code often warns that a k-mesh, which is shifted off Γ, lacks the crystal's symmetry. For 107 bulk crystals with that warning, the HSE06 gaps were within 0.1 eV of VASP's. Its effect on the slabs is untested.", "warnings": ["HSE06 can miss a magnet's gap by over 1 eV. It makes those of iron(III)'s and chromium(III)'s oxides too wide, and those of manganese(II)'s compounds too narrow.", "Nothing tests how far the two crystals would react in time, or whether this interface could be grown. Other faces, endings or oxygen contents can give very different values."], "caution": "Some of these results are doubtful; see the notes after them.", "substrate": {"formula": "Cr2O3", "space_group": "R-3c", "lattice_lengths_A": [4.943, 4.943, 13.626], "face": "(0001)", "cells_in_the_ending": 1, "outer_planes_before_relaxing": "Cr, O₃ at 0.9 Å, Cr at 1.9 Å, Cr at 2.3 Å", "on_the_relaxed_bare_face": "each element's outermost atom lies at a depth of 0.0 Å for Cr and 0.4 Å for O", "space_group_note": "The group is that without the spins. The cell was relaxed in a magnetic order of lower symmetry.", "hse06_gap_eV": 4.54, "r2scan_rvv10_gap_without_spin_orbit_coupling_eV": 2.59, "spin_orbit_coupling_included": false, "bare_ionisation_energy_eV": 6.23, "bare_electron_affinity_eV": 1.69}, "film": {"formula": "MoS2", "space_group": "P6_3/mmc", "lattice_lengths_A": [3.175, 3.175, 12.402], "face": "(0001)", "cells_in_the_ending": 1, "outer_planes_before_relaxing": "S, Mo at 1.6 Å", "on_the_relaxed_bare_face": "each element's outermost atom lies at a depth of 0.0 Å for S and 1.5 Å for Mo", "note": "The lattice lengths are the unstrained crystal's, and the bare levels the strained film's.", "hse06_gap_eV": 1.45, "r2scan_rvv10_gap_without_spin_orbit_coupling_eV": 1.01, "spin_orbit_coupling_included": true, "bare_ionisation_energy_eV": 5.83, "bare_electron_affinity_eV": 4.38}, "fit": "7 cells of MoS₂(0001) on 3 of Cr₂O₃(0001), with [1-540] along [10-10], in 63.5 Å² and 204 atoms; the film is strained by +1.9% and +1.9% in the plane and −0.5% along its normal", "values": {"valence_offset_eV": 0.81, "conduction_offset_eV": -2.29, "work_of_separation_J_per_m2": 0.58, "shortest_distance_across_A": 2.52, "interface_dipole_eV": 0.4, "alignment": "straddling (type I), with the lower conduction edge in MoS₂ and the higher valence edge in MoS₂"}, "standard_errors": {}, "definitions": {"valence_offset_eV": "The film's valence edge less the substrate's.", "conduction_offset_eV": "The film's conduction edge less the substrate's.", "work_of_separation_J_per_m2": "The energy to part the interface into two relaxed slabs, with the film still strained.", "shortest_distance_across_A": "The shortest distance between an atom of the substrate and one of the film.", "interface_dipole_eV": "How far joining raises the film's levels against the substrate's, from where a common vacuum level puts them."}, "search": ["the learned potential PET-MAD, with D3's dispersion, relaxed 32 placings, and has a work of separation of 0.51 J/m² for this one", "Cr₂O₃ ends, before relaxing and in one cell of its face, in Cr, O₃ at 0.9 Å, Cr at 1.9 Å, Cr at 2.3 Å", "MoS₂ ends, before relaxing and in one cell of its face, in S, Mo at 1.6 Å", "the potential has no spin, and was given Ga in place of Cr"], "other_endings": [], "bonding": "shortest distance across 2.52 Å (S–Cr, the film's atom first); contacts within 1.17 times their covalent radii and 0.7 Å of both atoms' shortest: S–Cr 4.7 per nm² at 2.52–2.79 Å", "magnetism": ["bulk Cr₂O₃ is antiferromagnetic, with 2.8 µB on Cr, which came lowest from 10 collinear starts in VASP's r²SCAN before it was relaxed, by 23 meV for each magnetic atom; longer and non-collinear orders weren't tried, and the real crystal's may differ", "in our DFT code's spheres, which differ from VASP's, its magnetic atoms nearest the interface have 2.0 to 2.1 µB on Cr, against 2.1 µB on Cr at the bare face; inside the slab they have 2.3 to 2.4 µB on Cr", "Cr₂O₃'s cells are counted as magnetic ones, and its slab's moments needn't cancel", "with spins started as in the bulk, the joined cell has 0.0 µB, and its parts 0.0"], "moments_of_the_structures_atoms_bohr_magnetons": [2.07, -0.05, -0.05, -0.05, -2.23, 2.36, 0.0, 0.0, 0.0, -2.3, 2.3, 0.0, 0.0, 0.0, -2.33, 2.36, 0.0, 0.0, 0.0, -2.34, 2.34, 0.0, 0.0, 0.0, -2.34, 2.35, 0.0, 0.0, 0.0, -2.32, 2.35, 0.0, 0.0, 0.0, -2.36, 2.24, 0.02, 0.01, 0.01, -2.06, 2.07, -0.05, -0.05, -0.05, -2.23, 2.36, 0.0, 0.0, 0.0, -2.3, 2.3, 0.0, 0.0, 0.0, -2.33, 2.36, 0.0, 0.0, 0.0, -2.34, 2.34, 0.0, 0.0, 0.0, -2.34, 2.35, 0.0, 0.0, 0.0, -2.33, 2.34, 0.01, 0.0, 0.01, -2.36, 2.26, 0.01, 0.01, 0.0, -1.98, 2.07, -0.05, -0.05, -0.05, -2.23, 2.36, 0.0, 0.0, 0.0, -2.3, 2.3, 0.0, 0.0, 0.0, -2.33, 2.36, 0.0, 0.0, 0.0, -2.34, 2.34, 0.0, 0.0, 0.0, -2.34, 2.35, 0.0, 0.0, 0.0, -2.32, 2.35, 0.01, 0.01, 0.0, -2.36, 2.24, 0.01, 0.01, 0.02, -2.04, 0.0, -0.0, -0.0, -0.0, -0.0, -0.0, -0.0, -0.0, -0.0, -0.0, -0.03, -0.01, -0.0, -0.0, 0.0, -0.0, -0.0, -0.0, -0.0, -0.0, -0.0, 0.0, -0.06, -0.01, -0.0, -0.0, 0.0, -0.0, -0.0, -0.0, -0.0, -0.0, -0.0, -0.0, -0.07, -0.0, -0.0, -0.0, -0.0, 0.0, -0.0, -0.0, -0.0, -0.0, -0.0, 0.0, -0.04, -0.01, 0.0, -0.0, 0.0, -0.0, -0.0, -0.0, 0.0, -0.0, -0.0, -0.0, -0.16, -0.01, -0.0, -0.0, 0.0, -0.0, -0.0, -0.0, -0.0, -0.0, -0.0, -0.0, -0.02, -0.0, 0.0, -0.0, 0.0, -0.0, -0.0, -0.0, -0.0, -0.0, -0.0, 0.0, -0.02, -0.01], "structure": {"cell_A": [[0.0, 8.562, 0.0], [-7.415, -4.281, 0.0], [0.0, 0.0, 53.76]], "symbols": "Cr O O O Cr Cr O O O Cr Cr O O O Cr Cr O O O Cr Cr O O O Cr Cr O O O Cr Cr O O O Cr Cr O O O Cr Cr O O O Cr Cr O O O Cr Cr O O O Cr Cr O O O Cr Cr O O O Cr Cr O O O Cr Cr O O O Cr Cr O O O Cr Cr O O O Cr Cr O O O Cr Cr O O O Cr Cr O O O Cr Cr O O O Cr Cr O O O Cr Cr O O O Cr Cr O O O Cr S Mo S S Mo S S Mo S S Mo S S Mo S S Mo S S Mo S S Mo S S Mo S S Mo S S Mo S S Mo S S Mo S S Mo S S Mo S S Mo S S Mo S S Mo S S Mo S S Mo S S Mo S S Mo S S Mo S S Mo S S Mo S S Mo S S Mo S S Mo S", "substrate_atoms": 120, "positions_from_the_learned_potential_A": [[-4.94, 2.85, 6.63], [-3.18, 2.92, 6.79], [-0.83, 1.3, 6.79], [-5.88, 4.35, 6.79], [-2.47, 1.43, 7.7], [-2.47, 4.28, 8.05], [-1.71, 2.75, 9.05], [-1.7, 0.11, 9.05], [-4.0, 1.42, 9.05], [-4.94, 2.85, 9.9], [-2.47, 1.43, 10.48], [-5.7, 1.54, 11.32], [-5.7, 4.17, 11.32], [-3.42, 2.85, 11.32], [-2.47, 4.28, 12.27], [-4.94, 2.85, 12.64], [-4.18, 1.32, 13.59], [-1.71, 2.96, 13.59], [-3.99, 4.28, 13.59], [-2.47, 1.43, 14.54], [-2.47, 4.28, 14.91], [-3.23, 0.11, 15.86], [-3.23, 2.74, 15.86], [-0.95, 1.43, 15.86], [-4.94, 2.85, 16.81], [-2.47, 1.43, 17.18], [-4.18, 4.17, 18.13], [-4.18, 1.54, 18.13], [-6.46, 2.85, 18.13], [-2.47, 4.28, 18.97], [-4.94, 2.85, 19.55], [-3.22, 2.95, 20.41], [-0.77, 1.32, 20.4], [-5.89, 4.28, 20.4], [-2.46, 1.44, 21.42], [-2.45, 4.28, 21.75], [-1.72, 2.8, 22.67], [-1.65, 0.13, 22.67], [-4.0, 1.36, 22.67], [-4.94, 2.85, 22.83], [-0.0, 2.85, 6.63], [-5.66, -1.37, 6.79], [-3.3, 5.58, 6.79], [-0.94, 4.35, 6.79], [-4.94, -2.85, 7.7], [-4.94, 0.0, 8.05], [-4.18, -1.53, 9.05], [-4.17, 4.39, 9.05], [-6.47, -2.86, 9.05], [-0.0, 2.85, 9.9], [-4.94, -2.85, 10.48], [-0.76, 1.54, 11.32], [-0.76, 4.17, 11.32], [-5.89, -1.43, 11.32], [-4.94, -0.0, 12.27], [-0.0, 2.85, 12.64], [-6.65, -2.96, 13.59], [-4.18, -1.32, 13.59], [-6.46, -0.0, 13.59], [-4.94, 5.71, 14.54], [-4.94, -0.0, 14.91], [-5.7, 4.39, 15.86], [-5.7, -1.54, 15.86], [-3.42, 5.71, 15.86], [-0.0, 2.85, 16.81], [-4.94, 5.71, 17.18], [-6.65, -0.11, 18.13], [-6.65, -2.74, 18.13], [-1.52, 2.85, 18.13], [-4.94, -0.0, 18.97], [-0.0, 2.85, 19.56], [-5.7, -1.32, 20.39], [-3.24, 5.6, 20.39], [-0.95, 4.29, 20.4], [-4.95, 5.7, 21.38], [-4.95, 0.01, 21.74], [-4.25, -1.5, 22.64], [-4.1, 4.4, 22.63], [-6.47, -2.93, 22.65], [-7.38, -1.43, 22.98], [-2.47, -1.43, 6.63], [-0.71, 7.2, 6.79], [-5.77, 1.3, 6.79], [-3.41, 0.07, 6.79], [-0.0, 5.71, 7.7], [-0.0, 0.0, 8.05], [-6.66, 2.75, 9.05], [-6.65, 0.11, 9.05], [-1.53, 5.7, 9.05], [-2.47, -1.43, 9.9], [-0.0, 5.71, 10.48], [-3.23, 5.82, 11.32], [-3.23, -0.11, 11.32], [-0.95, 7.13, 11.32], [-0.0, 8.56, 12.27], [-2.47, 7.13, 12.64], [-1.71, 5.6, 13.59], [-6.65, 2.96, 13.59], [-1.52, -0.0, 13.59], [-0.0, 5.71, 14.54], [-0.0, 8.56, 14.91], [-0.76, 4.39, 15.86], [-0.76, 7.02, 15.86], [-5.89, 1.43, 15.86], [-2.47, 7.13, 16.81], [-0.0, 5.71, 17.18], [-1.71, -0.11, 18.13], [-1.71, 5.82, 18.13], [-3.99, -1.43, 18.13], [-7.41, -4.28, 18.97], [-2.47, -1.42, 19.56], [-0.76, 7.24, 20.41], [-5.71, 1.33, 20.41], [-3.41, 0.01, 20.41], [-0.0, 5.71, 21.4], [-0.01, 0.0, 21.75], [-6.71, 2.8, 22.66], [-6.59, 0.13, 22.65], [-1.55, 5.67, 22.65], [-2.5, -1.41, 22.85], [-6.06, 3.29, 47.13], [-0.41, 8.19, 45.59], [-6.06, 3.3, 44.04], [-0.41, 8.19, 41.0], [-6.06, 3.29, 39.46], [-0.41, 8.19, 37.92], [-6.05, 3.28, 34.84], [-0.4, 8.17, 33.29], [-6.05, 3.28, 31.75], [-0.42, 8.17, 28.75], [-6.07, 3.28, 27.21], [-0.41, 8.16, 25.66], [-3.94, 0.85, 47.13], [-5.7, 1.46, 45.59], [-3.94, 0.85, 44.04], [-5.7, 1.46, 41.0], [-3.94, 0.85, 39.46], [-5.7, 1.46, 37.92], [-3.93, 0.84, 34.84], [-5.7, 1.45, 33.29], [-3.93, 0.84, 31.75], [-5.71, 1.44, 28.74], [-3.94, 0.83, 27.19], [-5.71, 1.45, 25.66], [-7.12, 0.24, 47.13], [-1.47, 5.13, 45.59], [-7.11, 0.24, 44.04], [-1.47, 5.13, 41.0], [-7.12, 0.24, 39.46], [-1.47, 5.13, 37.92], [-7.11, 0.22, 34.84], [-1.46, 5.12, 33.29], [-7.11, 0.22, 31.75], [-1.48, 5.11, 28.75], [-7.14, 0.23, 27.19], [-1.48, 5.11, 25.67], [-1.82, 6.96, 47.13], [-3.58, -0.99, 45.59], [-1.82, 6.96, 44.04], [-3.59, -0.99, 41.0], [-1.82, 6.96, 39.46], [-3.59, -0.99, 37.92], [-1.82, 6.95, 34.84], [-3.58, -1.0, 33.29], [-1.82, 6.95, 31.75], [-3.6, -1.01, 28.72], [-1.82, 6.94, 27.21], [-3.56, -1.01, 25.66], [-5.0, -2.21, 47.13], [-6.76, -1.6, 45.59], [-5.0, -2.21, 44.04], [-6.76, -1.6, 41.0], [-5.0, -2.21, 39.46], [-6.76, -1.6, 37.92], [-4.99, -2.22, 34.84], [-6.76, -1.61, 33.29], [-4.99, -2.22, 31.75], [-6.77, -1.62, 28.71], [-5.0, -2.24, 27.17], [-6.81, -1.61, 25.65], [-0.76, 1.46, 47.13], [-2.53, 2.07, 45.59], [-0.76, 1.46, 44.04], [-2.53, 2.07, 41.0], [-0.76, 1.46, 39.46], [-2.53, 2.07, 37.92], [-0.76, 1.45, 34.84], [-2.52, 2.06, 33.29], [-0.76, 1.45, 31.75], [-2.54, 2.05, 28.74], [-0.79, 1.43, 27.19], [-2.54, 2.05, 25.65], [-2.88, 3.91, 47.13], [-4.64, 4.52, 45.59], [-2.88, 3.91, 44.04], [-4.64, 4.52, 41.0], [-2.88, 3.9, 39.46], [-4.65, 4.52, 37.92], [-2.88, 3.89, 34.84], [-4.64, 4.5, 33.29], [-2.88, 3.89, 31.75], [-4.65, 4.51, 28.73], [-2.89, 3.88, 27.2], [-4.66, 4.48, 25.66]], "relaxed_positions_A": [[-4.94, 2.85, 6.63], [-3.18, 2.92, 6.79], [-0.83, 1.3, 6.79], [-5.88, 4.35, 6.79], [-2.47, 1.43, 7.7], [-2.47, 4.28, 8.05], [-1.71, 2.75, 9.05], [-1.7, 0.11, 9.05], [-4.0, 1.42, 9.05], [-4.94, 2.85, 9.9], [-2.47, 1.43, 10.48], [-5.7, 1.54, 11.32], [-5.7, 4.17, 11.32], [-3.42, 2.85, 11.32], [-2.47, 4.28, 12.27], [-4.94, 2.85, 12.64], [-4.18, 1.32, 13.59], [-1.71, 2.96, 13.59], [-3.99, 4.28, 13.59], [-2.47, 1.43, 14.54], [-2.47, 4.28, 14.91], [-3.23, 0.11, 15.86], [-3.23, 2.74, 15.86], [-0.95, 1.43, 15.86], [-4.94, 2.85, 16.81], [-2.47, 1.43, 17.18], [-4.18, 4.17, 18.13], [-4.18, 1.54, 18.13], [-6.46, 2.85, 18.13], [-2.47, 4.28, 19.07], [-4.94, 2.85, 19.45], [-3.22, 2.93, 20.39], [-0.79, 1.32, 20.4], [-5.88, 4.29, 20.39], [-2.48, 1.43, 21.45], [-2.47, 4.29, 21.64], [-1.69, 2.82, 22.62], [-1.68, 0.07, 22.65], [-4.06, 1.4, 22.65], [-4.94, 2.85, 23.26], [-0.0, 2.85, 6.63], [-5.66, -1.37, 6.79], [-3.3, 5.58, 6.79], [-0.94, 4.35, 6.79], [-4.94, -2.85, 7.7], [-4.94, 0.0, 8.05], [-4.18, -1.53, 9.05], [-4.17, 4.39, 9.05], [-6.47, -2.86, 9.05], [-0.0, 2.85, 9.9], [-4.94, -2.85, 10.48], [-0.76, 1.54, 11.32], [-0.76, 4.17, 11.32], [-5.89, -1.43, 11.32], [-4.94, 0.0, 12.27], [0.0, 2.85, 12.64], [-6.65, -2.96, 13.59], [-4.18, -1.32, 13.59], [-6.46, 0.0, 13.59], [-4.94, 5.71, 14.54], [-4.94, 0.0, 14.91], [-5.7, 4.39, 15.86], [-5.7, -1.54, 15.86], [-3.42, 5.71, 15.86], [0.0, 2.85, 16.81], [-4.94, 5.71, 17.18], [-6.65, -0.11, 18.13], [-6.65, -2.74, 18.13], [-1.52, 2.85, 18.13], [-4.94, -0.0, 19.08], [-0.0, 2.85, 19.45], [-5.71, -1.34, 20.4], [-3.27, 5.6, 20.38], [-0.93, 4.31, 20.39], [-4.95, 5.69, 21.43], [-4.95, 0.0, 21.66], [-4.2, -1.5, 22.63], [-4.14, 4.32, 22.6], [-6.53, -2.9, 22.66], [-7.41, -1.44, 23.19], [-2.47, -1.43, 6.63], [-0.71, 7.2, 6.79], [-5.77, 1.3, 6.79], [-3.41, 0.07, 6.79], [-0.0, 5.71, 7.7], [-0.0, 0.0, 8.05], [-6.66, 2.75, 9.05], [-6.65, 0.11, 9.05], [-1.53, 5.7, 9.05], [-2.47, -1.43, 9.9], [-0.0, 5.71, 10.48], [-3.23, 5.82, 11.32], [-3.23, -0.11, 11.32], [-0.95, 7.13, 11.32], [0.0, 8.56, 12.27], [-2.47, 7.13, 12.64], [-1.71, 5.6, 13.59], [-6.65, 2.96, 13.59], [-1.52, 0.0, 13.59], [0.0, 5.71, 14.54], [0.0, 8.56, 14.91], [-0.76, 4.39, 15.86], [-0.76, 7.02, 15.86], [-5.89, 1.43, 15.86], [-2.47, 7.13, 16.81], [0.0, 5.71, 17.18], [-1.71, -0.11, 18.13], [-1.71, 5.82, 18.13], [-3.99, -1.43, 18.13], [-7.42, -4.28, 19.08], [-2.47, -1.43, 19.45], [-0.76, 7.22, 20.39], [-5.73, 1.33, 20.4], [-3.41, 0.02, 20.4], [0.0, 5.72, 21.45], [-0.01, -0.01, 21.67], [-6.63, 2.81, 22.66], [-6.62, 0.07, 22.66], [-1.6, 5.72, 22.6], [-2.51, -1.42, 23.21], [-6.05, 3.28, 47.17], [-0.4, 8.17, 45.63], [-6.05, 3.28, 44.09], [-0.41, 8.17, 41.05], [-6.05, 3.28, 39.51], [-0.41, 8.17, 37.97], [-6.05, 3.27, 34.88], [-0.4, 8.16, 33.34], [-6.05, 3.27, 31.8], [-0.34, 8.2, 28.7], [-5.99, 3.3, 27.17], [-0.33, 8.18, 25.62], [-3.94, 0.83, 47.17], [-5.7, 1.44, 45.63], [-3.93, 0.84, 44.09], [-5.7, 1.44, 41.05], [-3.94, 0.83, 39.51], [-5.7, 1.44, 37.97], [-3.93, 0.82, 34.88], [-5.7, 1.43, 33.34], [-3.93, 0.82, 31.8], [-5.63, 1.46, 28.69], [-3.86, 0.86, 27.16], [-5.61, 1.49, 25.61], [-7.11, 0.22, 47.17], [-1.46, 5.11, 45.63], [-7.11, 0.22, 44.09], [-1.46, 5.11, 41.05], [-7.11, 0.22, 39.51], [-1.47, 5.11, 37.97], [-7.11, 0.21, 34.88], [-1.46, 5.1, 33.34], [-7.11, 0.21, 31.8], [-1.38, 5.12, 28.7], [-7.04, 0.25, 27.15], [-1.4, 5.13, 25.63], [-1.82, 6.95, 47.17], [-3.58, -1.0, 45.63], [-1.82, 6.95, 44.09], [-3.58, -1.0, 41.05], [-1.82, 6.95, 39.51], [-3.58, -1.0, 37.97], [-1.81, 6.94, 34.88], [-3.58, -1.01, 33.34], [-1.81, 6.94, 31.8], [-3.51, -0.98, 28.69], [-1.73, 6.96, 27.17], [-3.48, -0.97, 25.62], [-4.99, -2.22, 47.17], [-6.76, -1.61, 45.63], [-4.99, -2.22, 44.09], [-6.76, -1.61, 41.05], [-5.0, -2.23, 39.51], [-6.76, -1.61, 37.97], [-4.99, -2.24, 34.88], [-6.76, -1.63, 33.34], [-4.99, -2.24, 31.8], [-6.69, -1.59, 28.68], [-4.92, -2.21, 27.15], [-6.69, -1.58, 25.6], [-0.76, 1.45, 47.17], [-2.52, 2.06, 45.63], [-0.76, 1.45, 44.09], [-2.52, 2.06, 41.05], [-0.76, 1.44, 39.51], [-2.52, 2.06, 37.97], [-0.75, 1.43, 34.88], [-2.52, 2.04, 33.34], [-0.75, 1.43, 31.8], [-2.45, 2.07, 28.7], [-0.69, 1.46, 27.15], [-2.46, 2.08, 25.62], [-2.88, 3.89, 47.17], [-4.64, 4.5, 45.63], [-2.88, 3.89, 44.09], [-4.64, 4.5, 41.05], [-2.88, 3.89, 39.51], [-4.64, 4.5, 37.97], [-2.87, 3.88, 34.88], [-4.64, 4.49, 33.34], [-2.87, 3.88, 31.8], [-4.57, 4.53, 28.7], [-2.8, 3.9, 27.16], [-4.58, 4.5, 25.62]], "largest_force_eV_per_A": 0.058}, "notes_on_the_results": {"warnings": ["The joined cell has next to no gap in r²SCAN, so the offsets depend on how the states there are filled."]}, "run_times": ["structure search with the learned potential PET-MAD and D3 (204 atoms): 395 s on 16 vCPUs (AMD EPYC).", "r²SCAN+rVV10 potentials and edges of a bulk crystal in our DFT code, 2 runs (6 to 10 atoms): 5 to 21 s each on 16 vCPUs (AMD EPYC, Intel Xeon).", "HSE06 band edges of a bulk crystal in our DFT code, 2 runs (6 to 10 atoms): 6 to 43 s each on 16 vCPUs (AMD EPYC, Intel Xeon).", "r²SCAN+rVV10 relaxation of a slab in our DFT code, 3 runs (84 to 204 atoms): 62 to 1,636 s each on 16 vCPUs (Intel Xeon).", "r²SCAN+rVV10 single point of a slab in our DFT code (204 atoms): 702 s on 60 vCPUs (Intel Xeon).", "r²SCAN+rVV10 single point of a slab in our DFT code, 2 runs (84 to 120 atoms): 70 to 273 s each on 16 vCPUs (Intel Xeon)."]}